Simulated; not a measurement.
{"material": "Fddd RuGa₂(001) on R-3m KPrTe₂(0001)", "family": "junctions of semiconductors and insulators", "design": {"substrate": "KPrTe2", "film": "RuGa2", "fit": 1}, "method": "One abrupt interface between two stoichiometric slabs in vacuum, at 0 K, with the film strained to the substrate. Indices are on the axes of each space group's standard setting. Each crystal was relaxed beforehand in r²SCAN+rVV10 in VASP. The learned potential PET-MAD ranked its faces and endings, and with D3 chose the arrangement, and but for magnetic metals and some other magnets set the film's thinning and inner displacements and each slab's far face, which DFT holds as they are. r²SCAN+rVV10 in our DFT code (PAW, 480 eV, dipole correction) relaxed up to 6 Å on each side of the interface, and the same atoms of each slab alone, for up to three pairs of endings. The values are those of the pair with the highest work of separation less the cost of its two cuts, which is the potential's less what the bare slabs gain in DFT. Band edges are those of the unstrained bulk crystals in HSE06, plus any spin–orbit shift from r²SCAN in VASP, lined up by the atoms' potentials in each slab's middle, and followed to the interface along any field there.", "check_against_measurements": {"summary": "The valence offsets were compared with published measurements on 103 pairs, whatever face was measured, and the conduction offsets on 40, many of them derived from measured gaps. They were 0.91 and 0.93 eV off (root mean square). Half of the valence offsets were within 0.38 eV, but 19 missed by over 1 eV, and the worst by 3.9 eV. Sorted afterwards, those with a face that is said to be made neutral by a partly filled plane, or with a warning of a field, did no better than predicting no change, and those with a gap of over 6 eV were about 1.2 eV off. The work and the dipole are unchecked. About a fifth of the library was added after this comparison: most of its magnets, ordered alloys and semimetals, every crystal of over 24 atoms, and those with Pr, Nd or a noble gas.", "properties": {"valence offset": {"bar": "missed, with a mean error in a change of 0.92 eV, against a bar of 0.35 and 1.76 for predicting no change", "least_change_taken_as_resolved": "0.95 eV"}, "conduction offset": {"bar": "missed, with a mean error in a change of 0.70 eV, against a bar of 0.35 and 1.42 for predicting no change", "least_change_taken_as_resolved": "0.95 eV"}}}, "warnings": ["The 4f electrons of Pr are held in the core, as for a trivalent atom, by pslibrary's PAW files with an added f projector that was set by agreement with VASP.", "In real KPrTe₂, 4f levels can lie inside this gap, which may then be narrower, and neither code has them.", "Nothing tests how far the two crystals would react in time, or whether this interface could be grown. Other faces, endings or oxygen contents can give very different values."], "caution": "Some of these results are doubtful; see the notes after them.", "substrate": {"formula": "KPrTe2", "space_group": "R-3m", "lattice_lengths_A": [4.626, 4.626, 24.361], "face": "(0001)", "cells_in_the_ending": 2, "outer_planes_before_relaxing": "K, Te₂ at 2.3 Å", "on_the_relaxed_bare_face": "each element's outermost atom lies at a depth of 0.0 Å for K, 1.9 Å for Te and 3.7 Å for Pr", "hse06_gap_eV": 1.6, "r2scan_rvv10_gap_without_spin_orbit_coupling_eV": 1.53, "spin_orbit_coupling_included": true, "bare_ionisation_energy_eV": 2.29, "bare_electron_affinity_eV": 0.69}, "film": {"formula": "RuGa2", "space_group": "Fddd", "lattice_lengths_A": [4.714, 8.158, 8.668], "face": "(001)", "cells_in_the_ending": 1, "outer_planes_before_relaxing": "RuGa₂, RuGa₂ at 2.2 Å", "on_the_relaxed_bare_face": "each element's outermost atom lies at a depth of 0.0 Å for Ga and 0.2 Å for Ru", "note": "The lattice lengths are the unstrained crystal's, and the bare levels the strained film's.", "hse06_gap_eV": 0.59, "r2scan_rvv10_gap_without_spin_orbit_coupling_eV": 0.28, "spin_orbit_coupling_included": true, "bare_ionisation_energy_eV": 4.36, "bare_electron_affinity_eV": 3.77}, "fit": "2 cells of RuGa₂(001) on 2 of KPrTe₂(0001), with [110] along [11-20], in 37.1 Å² and 90 atoms; the film is strained by −1.8% and −1.9% in the plane and +1.5% along its normal", "values": {"valence_offset_eV": 0.03, "conduction_offset_eV": -0.99, "work_of_separation_J_per_m2": 0.33, "shortest_distance_across_A": 3.23, "interface_dipole_eV": 2.09, "alignment": "between types I and II, as the two valence edges are nearly level"}, "standard_errors": {}, "definitions": {"valence_offset_eV": "The film's valence edge less the substrate's.", "conduction_offset_eV": "The film's conduction edge less the substrate's.", "work_of_separation_J_per_m2": "The energy to part the interface into two relaxed slabs, with the film still strained.", "shortest_distance_across_A": "The shortest distance between an atom of the substrate and one of the film.", "interface_dipole_eV": "How far joining raises the film's levels against the substrate's, from where a common vacuum level puts them."}, "search": ["the learned potential PET-MAD, with D3's dispersion, relaxed 32 placings, and has a work of separation of 0.51 J/m² for this one", "KPrTe₂(0001) is made neutral by a partly filled outer plane, and ends, before relaxing and in 2 cells of its face, in K, Te₂ at 2.3 Å", "RuGa₂ ends, before relaxing and in one cell of its face, in RuGa₂, RuGa₂ at 2.2 Å", "the potential has no spin, and was given La in place of Pr"], "other_endings": [], "bonding": "shortest distance across 3.23 Å (Ru–K, the film's atom first); contacts within 1.17 times their covalent radii and 0.7 Å of both atoms' shortest: Ru–K 2.7 per nm² at 3.23 Å", "structure": {"cell_A": [[-2.313, 4.006, 0.0], [-6.939, -4.006, 0.0], [0.0, 0.0, 64.0]], "symbols": "K Te Te Pr Pr Te Te K K Te Te Pr Pr Te Te K K Te Te Pr Pr Te Te K Ru Ga Ga Ru Ga Ga Ru Ga Ga Ru Ga Ga Ru Ga Ga Ru Ga Ga Ru Ga Ga Ru Ga Ga Ru Ga Ga Ru Ga Ga Ru Ga Ga Ru Ga Ga Ru Ga Ga Ru Ga Ga Ru Ga Ga Ru Ga Ga Ru Ga Ga Ru Ga Ga Ru Ga Ga Ru Ga Ga Ru Ga Ga Ru Ga Ga", "substrate_atoms": 24, "positions_from_the_learned_potential_A": [[-4.65, -0.02, 7.54], [-6.96, -1.35, 9.48], [-4.61, 2.68, 9.45], [-2.3, 1.34, 11.27], [-6.96, 1.32, 11.28], [-4.63, -0.0, 13.07], [-2.31, 4.01, 13.07], [-4.63, 2.67, 15.35], [-6.94, -1.34, 15.35], [-6.94, 1.34, 17.62], [-2.31, 1.34, 17.62], [-9.25, -0.0, 19.41], [-4.63, -0.0, 19.41], [-4.63, 2.67, 21.19], [-6.94, -1.34, 21.19], [-2.31, 1.34, 23.47], [-6.94, 1.34, 23.47], [-4.63, 0.0, 25.74], [-9.25, 0.0, 25.74], [-6.95, -1.35, 27.58], [-4.61, 2.68, 27.56], [-2.3, 1.35, 29.3], [-4.64, -2.68, 29.32], [-4.59, 0.02, 31.34], [-6.95, 0.01, 56.22], [-6.98, -2.64, 56.46], [-4.6, -1.34, 56.46], [-1.17, 2.01, 54.06], [-5.82, -3.34, 54.15], [-5.78, -0.66, 54.15], [-0.02, 0.01, 51.9], [-4.65, -2.65, 51.93], [-6.95, -1.33, 51.93], [-5.8, -1.99, 49.74], [-5.8, 0.67, 49.74], [-8.11, -0.64, 49.74], [-6.95, 0.01, 47.54], [-6.96, -2.64, 47.54], [-4.64, -1.34, 47.54], [-1.17, 2.02, 45.34], [-5.8, -3.34, 45.34], [-5.8, -0.64, 45.34], [-0.02, 0.01, 43.14], [-4.64, -2.64, 43.14], [-6.95, -1.34, 43.14], [-5.8, -1.99, 40.94], [-5.8, 0.67, 40.94], [-8.11, -0.64, 40.94], [-6.95, 0.01, 38.78], [-6.95, -2.65, 38.74], [-4.65, -1.34, 38.74], [-1.17, 2.01, 36.62], [-5.78, -3.33, 36.52], [-5.83, -0.66, 36.54], [-0.02, 0.0, 34.45], [-4.62, -2.66, 34.19], [-6.99, -1.36, 34.22], [-2.32, 0.01, 56.22], [-4.67, 1.36, 56.46], [-2.29, 2.67, 56.46], [-3.48, -2.0, 54.06], [-3.51, 0.67, 54.15], [-1.15, -0.66, 54.15], [-4.64, 0.01, 51.9], [-2.34, 1.36, 51.93], [-2.32, -1.33, 51.93], [-3.49, 2.02, 49.74], [-1.17, 0.67, 49.74], [-3.49, -0.64, 49.74], [-2.33, 0.01, 47.54], [-4.64, 1.36, 47.54], [-2.33, 2.67, 47.54], [-3.49, -1.99, 45.34], [-3.48, 0.67, 45.34], [-1.17, -0.64, 45.34], [-4.64, 0.01, 43.14], [-2.33, 1.36, 43.14], [-2.33, -1.34, 43.14], [-3.49, 2.02, 40.94], [-1.17, 0.67, 40.94], [-3.49, -0.64, 40.94], [-2.33, 0.01, 38.78], [-4.64, 1.36, 38.74], [-2.34, 2.67, 38.74], [-3.48, -2.0, 36.61], [-3.46, 0.68, 36.54], [-1.19, -0.65, 36.52], [-4.64, -0.0, 34.48], [-2.29, 1.35, 34.19], [-2.36, -1.35, 34.23]], "relaxed_positions_A": [[-4.65, -0.02, 7.54], [-6.96, -1.35, 9.48], [-4.61, 2.68, 9.45], [-2.3, 1.34, 11.27], [-6.96, 1.32, 11.28], [-4.63, 0.0, 13.07], [-2.31, 4.01, 13.07], [-4.63, 2.67, 15.35], [-6.94, -1.34, 15.35], [-6.94, 1.34, 17.62], [-2.31, 1.34, 17.62], [-9.25, 0.0, 19.41], [-4.63, 0.0, 19.41], [-4.63, 2.67, 21.19], [-6.94, -1.34, 21.19], [-2.31, 1.34, 23.47], [-6.94, 1.34, 23.47], [-4.63, 0.0, 25.74], [-9.25, 0.0, 25.74], [-6.95, -1.34, 27.52], [-4.61, 2.68, 27.55], [-2.28, 1.36, 29.31], [-4.66, -2.69, 29.28], [-4.63, -0.0, 31.25], [-6.95, 0.0, 56.23], [-6.98, -2.65, 56.48], [-4.6, -1.35, 56.48], [-1.17, 2.0, 54.08], [-5.82, -3.34, 54.16], [-5.78, -0.66, 54.16], [-0.02, 0.0, 51.91], [-4.65, -2.66, 51.95], [-6.95, -1.34, 51.95], [-5.8, -2.0, 49.75], [-5.8, 0.66, 49.75], [-8.11, -0.65, 49.75], [-6.95, 0.0, 47.55], [-6.96, -2.65, 47.55], [-4.64, -1.34, 47.55], [-1.17, 2.01, 45.35], [-5.8, -3.35, 45.35], [-5.8, -0.65, 45.35], [-0.02, 0.0, 43.15], [-4.64, -2.65, 43.15], [-6.95, -1.34, 43.15], [-5.8, -2.0, 40.95], [-5.8, 0.66, 40.95], [-8.11, -0.65, 40.95], [-6.96, 0.0, 38.77], [-6.95, -2.65, 38.75], [-4.64, -1.35, 38.76], [-1.17, 2.01, 36.56], [-5.77, -3.34, 36.54], [-5.82, -0.66, 36.57], [-0.02, 0.0, 34.43], [-4.61, -2.65, 34.25], [-6.96, -1.33, 34.27], [-2.32, 0.0, 56.23], [-4.67, 1.35, 56.48], [-2.29, 2.66, 56.48], [-3.48, -2.0, 54.08], [-3.51, 0.66, 54.16], [-1.15, -0.66, 54.16], [-4.64, 0.0, 51.91], [-2.34, 1.35, 51.95], [-2.32, -1.34, 51.95], [-3.49, 2.01, 49.75], [-1.17, 0.66, 49.75], [-3.49, -0.65, 49.75], [-2.33, 0.0, 47.55], [-4.64, 1.35, 47.55], [-2.33, 2.66, 47.55], [-3.49, -2.0, 45.35], [-3.48, 0.66, 45.35], [-1.17, -0.65, 45.35], [-4.64, 0.0, 43.15], [-2.33, 1.35, 43.15], [-2.33, -1.34, 43.15], [-3.49, 2.01, 40.95], [-1.17, 0.66, 40.95], [-3.49, -0.65, 40.95], [-2.33, 0.01, 38.77], [-4.64, 1.35, 38.76], [-2.33, 2.66, 38.75], [-3.49, -2.0, 36.58], [-3.46, 0.67, 36.57], [-1.2, -0.66, 36.54], [-4.64, 0.0, 34.48], [-2.33, 1.34, 34.26], [-2.36, -1.35, 34.26]], "largest_force_eV_per_A": 0.02}, "notes_on_the_results": {"warnings": ["KPrTe₂'s bare levels, and so the dipole, are those of its partly filled plane, and may be far from a real surface's. So may the line-up, where the crystals hardly bond.", "The slab of RuGa₂ carries a field, by which its levels are put 0.13 eV lower at the interface than in its middle. The values are less sure for that.", "Alone, the slab of RuGa₂ has states deep in its gap, as a face that isn't fully reconstructed does. Its bare levels, the dipole and the work may therefore be far from a real surface's, and so may the line-up where the crystals hardly bond.", "The joined cell has next to no gap in r²SCAN, so the offsets depend on how the states there are filled."]}, "run_times": ["structure search with the learned potential PET-MAD and D3 (90 atoms): 115 s on 16 vCPUs (Intel Xeon).", "r²SCAN+rVV10 potentials and edges of a bulk crystal in our DFT code, 2 runs (4 to 6 atoms): 5 to 7 s each on 16 vCPUs (AMD EPYC, Intel Xeon).", "HSE06 band edges of a bulk crystal in our DFT code (4 atoms): 36 s on 16 vCPUs (AMD EPYC).", "HSE06 band edges of a bulk crystal in our DFT code (6 atoms): 21 s on 16 vCPUs (AMD EPYC).", "r²SCAN+rVV10 relaxation of a slab in our DFT code, 3 runs (24 to 90 atoms): 64 to 195 s each on 16 vCPUs (AMD EPYC, Intel Xeon).", "r²SCAN+rVV10 single point of a slab in our DFT code, 3 runs (24 to 90 atoms): 40 to 377 s each on 16 vCPUs (Intel Xeon)."]}